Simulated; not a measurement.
{"reaction": "SiH3CH3 + HCl → SiH3Cl + CH4", "what": "Protolysis in the gas: the Cl of HCl takes the place of CH3 on Si, and that leaves with its H.", "about": "One reaction of two uncharged molecules in the gas. The first is a precursor for atomic layer or chemical vapour deposition, a fragment of one or the product of its earlier exchanges, and the other a co-reactant, etchant, by-product or radical that it may meet. Such reactions run where doses overlap, and are only analogues of those on a surface. The reaction was listed by rule, so the same pair may react faster in another way, and its molecules may never have been made. Each is taken as a monomer, though some, such as BH3 and many of Al's, dimerise. Formulas show which atoms are joined, and no multiple bonds.", "method": {"program": "PySCF 2.15.1, in Gaussian basis sets with density fitting. Elements beyond Kr have scalar-relativistic core potentials, and lighter ones no relativity.", "search": "The learned potential OrbMol-v2 searched each molecule's shapes, conformers and spins. It sought the path from random guesses with the bonds half made, and by drawing the free molecules together, and followed each saddle down on both sides. Isomers of one complex are taken to interconvert freely.", "structures": "The lowest few forms of each molecule and the lowest path's saddles were relaxed in ωB97X-D3(BJ), in def2-TZVP with def2-SVP on C and H. So were that path's intermediates, and the reactants' complex and the deepest one where the potential binds them by over 34 kJ/mol, in one whole spin. That functional also gave the harmonic vibrations (by finite differences), the dipoles, the Mayer bond orders and the Hirshfeld charges, whose free atoms are spherical, spin-restricted Hartree–Fock ones.", "energies": "Single points on those structures in def2-TZVPD, with no counterpoise correction. ωB97M-V is the main method, and each molecule has the spin that is lowest in it. Open shells are unrestricted, and so is a singlet saddle, pair's complex or molecule with a partly filled d shell, where ωB97X-D3(BJ) finds that lower. Those states were tested for stability only in that functional, from which the others start. The d⁰ molecules of Cr, Ru and Os were tested too, unless a doubt says otherwise, but are taken as open shells only where all four functionals prefer that by 8 kJ/mol or more, since exact exchange favours it. Other singlet molecules are restricted and untested. r²SCAN has no exact exchange, and usually puts barriers too low. Spin–orbit coupling is left out, but for the levels of free O, OH and halogen atoms, which are from separate first-order PBE0 runs in our DFT code.", "CCSD(T)": "On restricted Hartree–Fock orbitals with a frozen core, in def2-TZVPP, plus MP2's change on going to def2-QZVPP. It isn't extrapolated to a complete basis. Transition metals' outer s and p shells, and the d shells of Ga to Br and In to I, are correlated in these valence bases with no counterpoise correction, which overbinds their saddles and complexes (by up to 26 kJ/mol, or 39%, in a few tests in MP2).", "thermal_terms": "Ideal gases at 1 bar, of rigid rotors with unscaled harmonic vibrations, each in one conformer. The entropy of modes under about 100 cm⁻¹ is damped by Grimme's formula. All the methods share these terms.", "rates": "Transition-state theory from the free reactants over each saddle, with Eckart's tunnelling. That is in series with their meeting, as hard spheres 5 Å across, and with the products' parting, by detailed balance with such a meeting (or for a single product, with its falling apart at kT/h). They're forward rates, in the limit of high pressure, with any complex in a steady state. An error of 10 kJ/mol changes one eightfold at 300 °C. The shared entropies' error can be tenfold too, and isn't in the spread."}, "known_errors": ["Against measurements on small molecules, ωB97M-V missed three of our five marks. Its reaction enthalpies are off by 7 kJ/mol on average (8%) in 27 cases with no transition metal, which passed, and by 20 (24%) in 14 with one, which missed. Its 16 rates of abstraction are off threefold on average, which passed. Its 12 other rates are off twentyfold, and their changes between like cases by 106%, which missed. The worst are its only two of transition metals: Ti(NMe2)4 with NH3 is ten million times too slow, for no known reason, and Fe(CO)4 with H2, which changes spin, 20,000 times too fast. Its 20 activation energies are off by 7 kJ/mol (42%), which missed. In that order CCSD(T), which lacks that Ti case, is off by 6%, 16%, elevenfold, eightfold and 21%. Four more cases have no calculated rate. Nearly all the rates are of silanes and germanes, and none is of Mo, W, Ru, Rh or Ir, nor of an exchange between centres, a silylation, an addition to an oxo or a transfer of O.", "In 47 random cases with a rate, most of them small, a separate search from other random starts gave one over ten times higher in 1 (2%), by 300,000 times, and over ten times lower in 2.", "DFT refines only the potential's lowest saddle for a stage, unless that fails. "], "molecules": {"SiH3CH3": {"spin": "singlet", "reacting_bonds": ["Si–C 1.87 Å, order 1.10"], "charges_e": ["Si +0.31"], "dipole_D": 0.83, "symmetry_number": 3}, "HCl": {"spin": "singlet", "reacting_bonds": ["H–Cl 1.28 Å, order 0.99"], "dipole_D": 1.26, "symmetry_number": 1}, "SiH3Cl": {"spin": "singlet", "reacting_bonds": ["Si–Cl 2.05 Å, order 1.13"], "charges_e": ["Si +0.34"], "dipole_D": 1.34, "symmetry_number": 3}, "CH4": {"spin": "singlet", "reacting_bonds": ["H–C 1.10 Å, order 1.00"], "dipole_D": 0.0, "symmetry_number": 12}}, "reaction_enthalpy_at_298_K_kJ_mol": {"ωB97M-V": -91.2, "PW6B95-D3(BJ)": -94.7, "PBE0-D3(BJ)": -90.0, "r²SCAN-D4": -93.8, "CCSD(T)": -90.5, "range": "4.7 kJ/mol, 5% of their mean size", "signs": "agree"}, "of_which_zero_point_kJ_mol": 8.1, "reaction_entropy_at_298_K_J_mol_K": -4.7, "ωB97M-V_reaction_free_energy_at_1_bar_kJ_mol": {"100 °C": -89.3, "200 °C": -88.6, "300 °C": -87.6, "400 °C": -86.5}, "paths": [{"whole_spin": "singlet", "tries": 192, "path": "The lowest found. A lower one may exist.", "stages": [{"saddle_between": "the reactants' complex and the products' complex, by descents in DFT", "imaginary_mode_cm-1": "592i", "enthalpy_over_the_free_reactants_at_298_K_kJ_mol": {"ωB97M-V": 166.2, "PW6B95-D3(BJ)": 160.2, "PBE0-D3(BJ)": 150.6, "r²SCAN-D4": 148.4, "CCSD(T)": 176.8, "range": "28.4 kJ/mol, 18% of their mean size", "signs": "agree"}, "of_which_zero_point_kJ_mol": 6.6, "entropy_at_298_K_J_mol_K": -136.0, "parting": ["Si–C 2.12 Å, order 0.60", "H–Cl 1.76 Å, order 0.33"], "forming": ["Si–Cl 2.59 Å, order 0.47", "H–C 1.25 Å, order 0.50"], "other_bonds_between_the_two": ["Si–H 1.80 Å, order 0.18"], "charge_on_the_first_reactants_atoms_e": 0.27, "structure_Å": "C 0.00 0.00 0.00; H 0.35 -0.22 -1.02; H -0.62 -0.84 0.32; H -0.56 0.95 -0.04; Si 0.80 0.36 1.93; H -0.62 0.50 2.38; H 1.38 1.70 2.12; H 1.29 -0.84 2.63; Cl 2.96 0.00 0.56; H 1.23 0.00 0.22"}]}], "rates": {"°C": [100, 200, 300, 400], "log10_rate_constant_cm3_per_molecule_and_s": {"ωB97M-V": [-36.7, -31.6, -28.3, -25.9], "PW6B95-D3(BJ)": [-35.8, -30.9, -27.7, -25.4], "PBE0-D3(BJ)": [-34.5, -29.9, -26.9, -24.7], "r²SCAN-D4": [-34.2, -29.6, -26.7, -24.5], "CCSD(T)": [-38.2, -32.8, -29.2, -26.7], "range": [4.0, 3.2, 2.5, 2.2]}, "ωB97M-V_log10_chance_per_collision": [-27.4, -22.3, -19.1, -16.7], "ωB97M-V_limited_at_300_°C_by": "a saddle", "ωB97M-V_tunnelling_factor_at_the_highest_saddle": [1.3, 1.2, 1.1, 1.1]}, "run_times": ["search over shapes, conformers and spins, with the learned potential OrbMol-v2, 4 runs (2 to 8 atoms): 9 to 14 s each on 4 vCPUs (AMD EPYC, Intel Xeon).", "ωB97X-D3(BJ) relaxations and vibrations, and single points in four functionals, in PySCF, 4 runs (2 to 8 atoms): 8 to 72 s each on 4 vCPUs (AMD EPYC).", "search for a reaction's path, with the learned potential OrbMol-v2, 2 runs (10 atoms): 195 to 411 s each on 16 vCPUs (AMD EPYC).", "ωB97X-D3(BJ) saddle search and vibrations, and single points in four functionals, in PySCF (10 atoms): 434 s on 4 vCPUs (AMD EPYC).", "CCSD(T) in a triple-zeta basis, and MP2 in that and a quadruple-zeta one, in PySCF (10 atoms): 279 s on 8 vCPUs (AMD EPYC).", "CCSD(T) in a triple-zeta basis, and MP2 in that and a quadruple-zeta one, in PySCF, 4 runs (2 to 8 atoms): 4 to 39 s each on 4 vCPUs (AMD EPYC)."]}